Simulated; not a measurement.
{"series": "Wet etching by H₃O⁺ (hydrolysis), with 6 further water molecules: Si(OH)₃ bound to SiH₃ through a bridge", "what_changes": "the bridge", "about": "These values are gathered from the members' own records, and the series may have further members that aren't given here. A pair of members is compared in the methods that have both. The methods disagree on it if two put it in opposite orders, each by more than any stated margin, and it's otherwise too close to tell if one is within that margin. Signs are counted likewise. A percentage is null where the mean size is within the margin. Agreement between methods doesn't show that they're right.", "quantities": [{"quantity": "the free-energy barrier at 25 °C, in kJ/mol, as the largest rise from the separate reactants, their complex or an intermediate", "methods_and_checks": ["Each cluster is a free molecule, whose name gives the bond that breaks after a dash, or as atoms 1 and 2 of its SMILES, and one step's rate isn't a film's etch rate. The functionals' values are def2-TZVPD single points by PySCF 2.15.1, in SMD water unless another continuum is named, on B3LYP-D4's structures, which a learned potential proposed, and with B3LYP-D4's vibrations. Any CCSD(T) is Psi4 1.11's DLPNO, with MP2's correction to the basis limit and ωB97M-V's solvation. The separate reactants are the cluster alone, and the etchant with its waters, each at 1 mol/L but for water, which is pure. Every method's barrier is along the path whose top is the lowest found by ωB97M-V, though it may start from a minimum beside that path, and every method's highest free energy is on that same path, which needn't be the lowest by the other methods. These calculations missed their check against measurements. ωB97M-V's barriers are 13 kJ/mol (17%) off on average for molecules in water, and order 49 of 53 clearly different pairs rightly, but its differences are about as far off as the measured ones are large. Against films' etch rates it's 27 kJ/mol (30%) off for Si, Ge and their compounds, and 44 (54%) too low for metals' oxides. It orders only 24 of 35 clear pairs of films rightly, and wrongly makes nitride faster than silica in dilute HF, and Ge slower than Si in H₂O₂.", {"for": ["Si(OH)₃–OSiH₃", "Si(OH)₃–CH₂SiH₃"], "about": "H₃O⁺ has to stay beside the bond, and one of its own few waters attacks, so its barrier is probably higher than in a bath. "}, "Water's own path also runs in such a bath, so a barrier above water's doesn't mean that this etchant slows the step."], "members": [{"member": "Si(OH)₃–OSiH₃", "note": "Associative.", "PBE0-D3(BJ)": 75.1, "r²SCAN-D4": 67.3, "LC-ωPBE-D3(BJ)": 77.9, "ωB97M-V in C-PCM": 79.4}, {"member": "Si(OH)₃–NHSiH₃", "note": "Associative.", "ωB97M-V": 39.1, "PBE0-D3(BJ)": 42.9, "r²SCAN-D4": 37.2, "LC-ωPBE-D3(BJ)": 46.9, "ωB97M-V in C-PCM": 37.1}, {"member": "Si(OH)₃–CH₂SiH₃", "note": "Direct.", "PBE0-D3(BJ)": 150.3, "r²SCAN-D4": 142.1, "LC-ωPBE-D3(BJ)": 163.3, "ωB97M-V in C-PCM": 159.3}]}, {"quantity": "the path's highest free energy above the separate reactants at 25 °C, in kJ/mol", "methods_and_checks": ["Each cluster is a free molecule, whose name gives the bond that breaks after a dash, or as atoms 1 and 2 of its SMILES, and one step's rate isn't a film's etch rate. The functionals' values are def2-TZVPD single points by PySCF 2.15.1, in SMD water unless another continuum is named, on B3LYP-D4's structures, which a learned potential proposed, and with B3LYP-D4's vibrations. Any CCSD(T) is Psi4 1.11's DLPNO, with MP2's correction to the basis limit and ωB97M-V's solvation. The separate reactants are the cluster alone, and the etchant with its waters, each at 1 mol/L but for water, which is pure. Every method's barrier is along the path whose top is the lowest found by ωB97M-V, though it may start from a minimum beside that path, and every method's highest free energy is on that same path, which needn't be the lowest by the other methods. These calculations missed their check against measurements. ωB97M-V's barriers are 13 kJ/mol (17%) off on average for molecules in water, and order 49 of 53 clearly different pairs rightly, but its differences are about as far off as the measured ones are large. Against films' etch rates it's 27 kJ/mol (30%) off for Si, Ge and their compounds, and 44 (54%) too low for metals' oxides. It orders only 24 of 35 clear pairs of films rightly, and wrongly makes nitride faster than silica in dilute HF, and Ge slower than Si in H₂O₂.", {"for": ["Si(OH)₃–OSiH₃", "Si(OH)₃–CH₂SiH₃"], "about": "H₃O⁺ has to stay beside the bond, and one of its own few waters attacks, so its barrier is probably higher than in a bath. "}, "Water's own path also runs in such a bath, so a barrier above water's doesn't mean that this etchant slows the step."], "members": [{"member": "Si(OH)₃–OSiH₃", "PBE0-D3(BJ)": 75.1, "r²SCAN-D4": 67.3, "LC-ωPBE-D3(BJ)": 77.9, "ωB97M-V in C-PCM": 79.4}, {"member": "Si(OH)₃–NHSiH₃", "ωB97M-V": 39.1, "PBE0-D3(BJ)": 42.9, "r²SCAN-D4": 37.2, "LC-ωPBE-D3(BJ)": 46.9, "ωB97M-V in C-PCM": 37.1}, {"member": "Si(OH)₃–CH₂SiH₃", "PBE0-D3(BJ)": 150.3, "r²SCAN-D4": 142.1, "LC-ωPBE-D3(BJ)": 163.3, "ωB97M-V in C-PCM": 159.3}]}]}